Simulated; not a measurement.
{"formula": "Cs2Th(PO4)2", "space_group": "I4_1/amd", "property": "band gap", "method": {"name": "HSE06, without phonons or spin–orbit coupling, but for the values that name the coupling", "program": "dft", "known_error": "In our tests on crystals other than halides to which it gave 4 to 6 eV, HSE06 missed 14 measured band gaps by 0.4 eV on average, nearly always too narrow, and 28 edges of absorption by as much, either way."}, "notes": ["The change that spin–orbit coupling makes to the gap is from HSE06 made self-consistent with it.", "Coordinates of k are in the reciprocal axes of the conventional cell."], "structure": {"origin_choice": 2, "cell": {"a": 7.22, "c": 17.613}, "sites": [["Cs", "8c", 0, 0, 0], ["Th", "4b", 0, 0.25, 0.375], ["P", "8e", 0, 0.25, 0.197], ["O", "16h", 0, 0.0769, 0.6044], ["O", "16h", 0, 0.0818, 0.251]], "relaxed_in": "r²SCAN", "starting_structure": "a guess, made by putting other elements into another crystal's structure, and relaxing or resizing it with learned potentials"}, "values": {"band_gap_eV": 5.48, "gap_type": "indirect", "valence_top_at": "zone-boundary point k = (0.5, 0, 0.5)", "conduction_bottom_at": "Γ", "least_direct_gap_eV": 5.62, "least_direct_gap_at": "Γ", "band_gap_with_spin_orbit_eV": 5.48, "least_direct_gap_with_spin_orbit_eV": 5.62}, "ground_state": {"method": "r²SCAN", "program": "dft", "energy_above_hull_meV_per_atom": 0, "band_gap_eV": 4.48, "band_gap_with_spin_orbit_eV": 4.47, "magnetic_order": "none"}, "run_times": {"this_property": ["HSE06 single point with band energies, 2 runs (26 atoms): 9 s (9 k-points, bands at 1 k-point) and 25 s (16 k-points, bands at 2 k-points) on 16 vCPUs.", "HSE06+SOC single point with band energies (26 atoms, 9 k-points, bands at 1 k-point): 1.7 min on 32 vCPUs (Intel Xeon).", "Together these used 63 vCPU-minutes."]}}